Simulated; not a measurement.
{"title": "Diffusion of In through TiB₂, as an interstitial", "series": ["Guests in TiB₂, between the sites", "In in conducting borides, oxides and phosphides, between the sites"], "method": "Plane-wave PAW DFT in our DFT code, in a neutral periodic cell of the ideal crystal, of fixed size, at 0 K, with no zero-point energy or spin–orbit coupling. The learned potentials PET-MAD-S 1.6 and PET-OMat-S 1.0 proposed starting structures, and give none of the values. r²SCAN relaxed them with quicker settings: a 2×2×2 k-mesh, a smearing of 0.2 eV, coarser grids, larger cores for a host's late metals, and plane waves that fade out around 390 eV. r²SCAN's energies are single points at those structures, on a 6×6×5 mesh (interpolated from a coarser one) with that cutoff at 390 eV and a search for lower electronic and magnetic states, and are extrapolated from a smearing of 0.1 eV to none. PBEsol, RPBE and optB86b-vdW gave single points on the coarse mesh, with spin only where r²SCAN has moments and with those structures stretched to each one's own lattice, and take r²SCAN's correction for the mesh.", "search": "As the barrier was high, each potential led a search of its own. In the one that is kept, the potential found 19 forms and tried 82 paths between them. Over both, r²SCAN made 54 relaxations, screened the saddles that could matter by single points, and made 21 climbing-image elastic bands, from bent starts. No saddle's vibrations were calculated. The search lets the guest push out a host atom that stays near, but adds no other defect to the ideal crystal. This is diffusion through the perfect lattice, while in a real film grain boundaries are often much faster.", "definitions": "The migration barrier is the highest saddle of the lowest path found on which the guest can travel without end, over the defect's lowest form. The highest saddle over the guest's own element is the solution energy plus the barrier. The guest comes from body-centred tetragonal In. A relaxation volume is by how much the defect would swell the crystal at a fixed shape (which the bulk modulus also assumes), and directions are on the conventional cell's three axes.", "known_errors": "Interstitials' barriers in compounds haven't been checked against measurements. In tests, a final mesh 1.6 times as dense moved 9 barriers by 0.01 eV on average (0.4% of their size, and 0.03 eV at most), and 21 vacancies' formation energies by 0.03 eV on average (1.4% of their size, and 0.13 eV at most). Cells of twice the size moved 14 barriers by 0.09 eV on average (3.0% of their size, and 0.39 eV at most), and 12 vacancies' formation energies by 0.07 eV on average (2.3% of their size, and 0.29 eV at most). VASP in our DFT code's place moved 7 barriers by 0.01 eV on average (0.3% of their size, and 0.02 eV at most), and 4 vacancies' formation energies by 0.01 eV on average (0.3% of their size, and 0.02 eV at most). The search can miss a lower path or form. Of 53 routes that a test searched again, twice as hard and with other potentials, 4 ended with a saddle or a resting form over 0.1 eV lower, and 2 with one that much higher, by up to 23% of the barrier. ", "host": {"name": "TiB₂", "structure": "AlB₂ type", "space_group": "P6/mmm (191)", "r²SCAN lattice constants, Å": [3.025, 3.025, 3.222], "r²SCAN bulk modulus, GPa": 263, "supercell": "192 sites, at least 12.1 Å from their images", "formation energy, eV per atom": {"r²SCAN": -1.12, "PBEsol": -1.13, "RPBE": -1.04, "optB86b-vdW": -1.1}, "r²SCAN mean Bader charges, e": {"Ti": 1.54, "B": -0.77}, "r²SCAN chemical potentials, in eV from the pure elements'": {"Ti-rich": {"Ti": 0.0, "B": -1.68}, "B-rich": {"Ti": -3.36, "B": 0.0}}}, "values": {"migration barrier, eV": {"r²SCAN": 3.56, "PBEsol": 3.59, "RPBE": 3.43, "optB86b-vdW": 3.43}, "solution energy, eV": {"r²SCAN": 13.73, "PBEsol": 13.35, "RPBE": 13.39, "optB86b-vdW": 13.34}, "highest saddle over the guest's own element, eV": {"r²SCAN": 17.29, "PBEsol": 16.94, "RPBE": 16.82, "optB86b-vdW": 16.76}, "directions": "That barrier is for travel within the (0 0 1) plane or any equivalent.", "migration barrier in all three dimensions (an upper bound), eV": {"r²SCAN": 3.91, "PBEsol": 3.83, "RPBE": 3.73, "optB86b-vdW": 3.74}, "with the guest never resting on a host atom's site": {"lowest such form over the lowest of all, eV": {"r²SCAN": 3.25, "PBEsol": 3.33, "RPBE": 3.15, "optB86b-vdW": 3.14}, "migration barrier from that form, eV": {"r²SCAN": 0.31, "PBEsol": 0.26, "RPBE": 0.28, "optB86b-vdW": 0.28}}, "agreement": "r²SCAN, PBEsol, RPBE and optB86b-vdW put the migration barrier from 3.43 to 3.59 eV, a spread of 4% of r²SCAN's value."}, "rates": {"about": "Each is log₁₀ of a rate in s⁻¹, as ν exp(−E/kT) with that functional's energy. ν is 3.9 THz, the frequency in a sine-shaped well of the limiting hop's r²SCAN height, length and mass. That leaves out the entropy and the number of equivalent hops, which can add two or more decades, and an error of 0.1 eV is 0.75 decades at 400 °C.", "one interstitial's passages over the highest saddle": {"100 °C": {"r²SCAN": -35.5, "PBEsol": -35.9, "RPBE": -33.7, "optB86b-vdW": -33.7}, "400 °C": {"r²SCAN": -14.1, "PBEsol": -14.3, "RPBE": -13.1, "optB86b-vdW": -13.1}, "800 °C": {"r²SCAN": -4.1, "PBEsol": -4.3, "RPBE": -3.5, "optB86b-vdW": -3.5}}}, "the lowest form, in r²SCAN": {"form": "The guest is on a site of B, 0.04 Å from its centre. An atom of B (2.7 Å from the guest) lies off the sites, 1.74 Å from an atom of B.", "guest's nearest atoms' distances, Å": {"B": [2.05, 2.05, 2.07], "Ti": [2.52, 2.52, 2.53, 2.54, 2.55, 2.55]}, "guest's Bader charge, e": -0.39, "guest's Bader volume, Å³": 14.8, "guest's moment, μB": 0.0, "relaxation volume, Å³": 28.1, "atoms around the guest (x y z from it, Å)": "B -1.79 0.99 -0.01; B -0.01 -2.05 -0.01; B 1.84 0.95 0.04; Ti -0.03 1.83 -1.72; Ti 1.62 -0.94 1.69; Ti 1.60 -0.97 -1.69; Ti -1.62 -0.97 -1.70; Ti -1.64 -0.96 1.70; Ti -0.43 1.84 1.71; B 1.47 1.66 1.59; B 1.53 2.62 0.02; B -1.60 2.66 -0.06; B 1.54 -2.69 0.00; B -3.10 -0.05 -0.02; B -1.55 -2.70 0.00; B 3.15 -0.06 -0.04; B -0.01 -0.04 -3.22; B -0.06 -0.04 3.24; B -0.05 3.47 -0.03"}, "the highest saddle, in r²SCAN": {"on a hop in which": "the guest moves 0.86 Å", "guest's nearest atoms' distances, Å": {"B": [2.07, 2.07, 2.35, 2.35, 2.53, 2.53, 2.53, 2.53], "Ti": [2.22, 2.23, 2.31]}, "guest's Bader charge, e": 0.26, "guest's Bader volume, Å³": 12.6, "guest's moment, μB": 0.0, "relaxation volume, Å³": 28.7, "atoms around the guest (x y z from it, Å)": "B 0.00 -0.22 -2.06; B 0.00 -0.22 2.06; Ti -2.04 0.88 0.00; Ti 2.05 0.87 0.00; Ti 0.00 -2.31 0.00; B 0.00 1.57 -1.74; B 0.00 1.57 1.74; B -1.54 -1.07 -1.69; B -1.54 -1.07 1.69; B 1.54 -1.07 -1.69; B 1.54 -1.07 1.69; Ti 0.00 3.27 0.00; B -1.54 2.44 -1.65; B -1.54 2.44 1.65; B 1.54 2.43 -1.65; B 1.54 2.44 1.65; B -3.06 -0.19 -1.68; B -3.06 -0.19 1.68"}, "path": {"about": "Energies here are r²SCAN's with the quicker settings, over form A, which is the lowest with the final ones. These hops can be repeated without end, and each round advances the guest by 1.51 Å along [1 0 0] on average.", "forms": {"A": {"energy, eV": 0.0, "form": "The guest is on a site of B, 0.04 Å from its centre. An atom of B (2.7 Å from the guest) lies off the sites, 1.74 Å from an atom of B."}, "B": {"energy, eV": 3.25, "form": "The guest lies off the sites, 1.51 Å from the nearest."}, "C": {"energy, eV": 3.5, "form": "The guest lies off the sites, 1.61 Å from the nearest."}}, "hops": [{"from": "B", "to": "C", "in which": "the guest moves 0.86 Å", "top, eV": 3.51}, {"from": "C", "to": "B", "in which": "the guest moves 0.86 Å", "top, eV": 3.51}]}, "run_times": ["r²SCAN relaxation of the perfect supercell, in our DFT code (192 atoms): 76 s on 16 vCPUs (AMD EPYC).", "r²SCAN single points at the full cutoff, on the fine mesh with a search for lower electronic states, and on the coarse mesh, in our DFT code (192 atoms): 831 s on 16 vCPUs (Intel Xeon).", "single points in PBEsol, RPBE, optB86b-vdW, in our DFT code (192 atoms): 170 s on 8 vCPUs (AMD EPYC).", "relaxations of a reference crystal or molecule in each functional, in our DFT code, 8 runs (2 to 36 atoms): 6 to 49 s each on 8 vCPUs (AMD EPYC).", "a search for forms and paths with the learned potential PET-OMat-S 1.0, which only proposes structures (193 atoms): 2,715 s on 8 vCPUs (AMD EPYC).", "a stretch of the search for the lowest path, which is many r²SCAN relaxations and elastic bands, in our DFT code, 2 runs (193 atoms): 307 to 486 s each on one H100.", "a search for forms and paths with the learned potential PET-MAD-S 1.6, which only proposes structures (193 atoms): 12,257 s on 8 vCPUs (AMD EPYC).", "r²SCAN single points at the full cutoff, on the fine mesh with a search for lower electronic states, and on the coarse mesh, in our DFT code, 5 runs (193 atoms): 32 to 35 s each on one H100.", "single points in PBEsol, RPBE, optB86b-vdW, in our DFT code (193 atoms): 31 s on one H100."]}